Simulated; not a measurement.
{"reaction": "MoCl5 + Si(OCH3)(OSiH3)3 → Mo(OSi(OSiH3)3)Cl4 + CH3Cl", "site": "Si(OCH3)(OSiH3)3 stands for a methoxy group. The surface is silica.", "what": "Exchange. It breaks Mo–Cl and C–O, and makes Mo–O and C–Cl.", "about": "In area-selective deposition, unwanted growth often starts at a few sites or flaws of the surface that should stay bare. This is one first reaction at such a site, of a precursor, a fragment of one, an inhibitor, a co-reactant or a by-product. The second reactant is a small molecule that stands for one site of a surface, and its other groups only cap the bonds that would go on into the solid. It's free in the gas, so it lacks the solid's stiffness, crowding and neighbouring sites, and a cap that bends round and binds can set a value or a trend. Each molecule is taken as a monomer, though some dimerise, as many of Al's do. The entropies and rates are those of two free molecules, so they don't give a chance of sticking to a surface. The reaction was listed by rule, so the same pair may react faster in another way, and its molecules may never have been made. A complex may be held by a cap, and needn't be the lowest. Formulas show which atoms were joined at the start, and no multiple bonds.", "method": {"program": "PySCF 2.15.1, in Gaussian basis sets with density fitting. Elements beyond Kr have scalar-relativistic core potentials, and lighter ones no relativity.", "search": "The learned potential OrbMol-v2 searched each molecule's shapes, conformers and spins. It sought the path from random guesses with the bonds half made, and by drawing the free molecules together, and followed each saddle down on both sides. Isomers of one complex are taken to interconvert freely.", "structures": "The lowest few forms of each molecule and the lowest path's saddles were relaxed in ωB97X-D3(BJ), in def2-TZVP with def2-SVP on C and H. So were that path's intermediates, and the reactants' complex and the deepest one where the potential binds them by over 34 kJ/mol, in one whole spin. That functional also gave the harmonic vibrations (by finite differences), the dipoles, the Mayer bond orders and the Hirshfeld charges, whose free atoms are spherical, spin-restricted Hartree–Fock ones.", "energies": "Single points on those structures in def2-TZVPD, with no counterpoise correction. ωB97M-V is the main method, and each molecule has the spin that is lowest in it. Open shells are unrestricted, and so is a singlet saddle, pair's complex or molecule with a partly filled d shell, where ωB97X-D3(BJ) finds that lower. Those states were tested for stability only in that functional, from which the others start. The d⁰ molecules of Cr, Ru and Os were tested too, unless a doubt says otherwise, but are taken as open shells only where all four functionals prefer that by 8 kJ/mol or more, since exact exchange favours it. Other singlet molecules are restricted and untested. r²SCAN has no exact exchange, and usually puts barriers too low. Spin–orbit coupling is left out, but for the levels of free O, OH and halogen atoms, which are from separate first-order PBE0 runs in our DFT code.", "thermal_terms": "Ideal gases at 1 bar, of rigid rotors with unscaled harmonic vibrations, each in one conformer. The entropy of modes under about 100 cm⁻¹ is damped by Grimme's formula. All the methods share these terms.", "rates": "Transition-state theory from the free reactants over each saddle, with Eckart's tunnelling. That is in series with their meeting, as hard spheres 5 Å across, and with the products' parting, by detailed balance with such a meeting (or for a single product, with its falling apart at kT/h). They're forward rates, in the limit of high pressure, with any complex in a steady state. An error of 10 kJ/mol changes one eightfold at 300 °C. The shared entropies' error can be tenfold too, and isn't in the spread."}, "known_errors": ["Against measurements on small molecules, ωB97M-V missed three of our five marks. Its reaction enthalpies are off by 7 kJ/mol on average (8%) in 27 cases with no transition metal, which passed, and by 20 (24%) in 14 with one, which missed. Its 16 rates of abstraction are off threefold on average, which passed. Its 12 other rates are off twentyfold, and their changes between like cases by 106%, which missed. The worst are its only two of transition metals: Ti(NMe2)4 with NH3 is ten million times too slow, for no known reason, and Fe(CO)4 with H2, which changes spin, 20,000 times too fast. Its 20 activation energies are off by 7 kJ/mol (42%), which missed. In that order CCSD(T), which lacks that Ti case, is off by 6%, 16%, elevenfold, eightfold and 21%. Four more cases have no calculated rate. Nearly all the rates are of silanes and germanes, and none is of Mo, W, Ru, Rh or Ir, nor of an exchange between centres, a silylation, an addition to an oxo or a transfer of O.", "In 47 random cases with a rate, most of them small, a separate search from other random starts gave one over ten times higher in 1 (2%), by 300,000 times, and over ten times lower in 2.", "DFT refines only the potential's lowest saddle for a stage, unless that fails. ", "No site's model was checked against a measurement on a surface. So a small difference between two sites may be chance."], "molecules": {"MoCl5": {"spin": "doublet", "reacting_bonds": ["Mo–Cl 2.28 Å, order 1.13"], "charges_e": ["Mo +0.65"], "dipole_D": 1.23, "symmetry_number": 2}, "Si(OCH3)(OSiH3)3": {"spin": "singlet", "reacting_bonds": ["C–O 1.42 Å, order 0.87"], "charges_e": ["C -0.02"], "dipole_D": 1.13, "symmetry_number": 1}, "Mo(OSi(OSiH3)3)Cl4": {"spin": "doublet", "reacting_bonds": ["Mo–O 1.76 Å, order 1.16"], "charges_e": ["Mo +0.75"], "dipole_D": 3.29, "symmetry_number": 1}, "CH3Cl": {"spin": "singlet", "reacting_bonds": ["C–Cl 1.77 Å, order 0.97"], "charges_e": ["C -0.08"], "dipole_D": 1.95, "symmetry_number": 3}}, "reaction_enthalpy_at_298_K_kJ_mol": {"ωB97M-V": -78.0, "PW6B95-D3(BJ)": -73.6, "PBE0-D3(BJ)": -68.6, "r²SCAN-D4": -61.5, "range": "16.5 kJ/mol, 23% of their mean size", "signs": "agree"}, "of_which_zero_point_kJ_mol": -1.2, "reaction_entropy_at_298_K_J_mol_K": -52.1, "ωB97M-V_reaction_free_energy_at_1_bar_kJ_mol": {"100 °C": -58.9, "200 °C": -54.2, "300 °C": -49.7, "400 °C": -45.3}, "paths": [{"whole_spin": "doublet", "tries": 248, "path": "The lowest found. A lower one may exist.", "stages": [{"saddle_between": "the reactants' complex and the products' complex, by descents on the potential, whose saddle is like this one", "imaginary_mode_cm-1": "602i", "enthalpy_over_the_free_reactants_at_298_K_kJ_mol": {"ωB97M-V": 142.4, "PW6B95-D3(BJ)": 132.5, "PBE0-D3(BJ)": 149.0, "r²SCAN-D4": 130.1, "range": "18.9 kJ/mol, 14% of their mean size", "signs": "agree"}, "of_which_zero_point_kJ_mol": -2.2, "entropy_at_298_K_J_mol_K": -232.0, "parting": ["Mo–Cl 2.46 Å, order 0.72", "C–O 2.17 Å, order 0.21"], "forming": ["Mo–O 1.91 Å, order 0.70", "C–Cl 2.57 Å, order 0.35"], "charge_on_the_first_reactants_atoms_e": -0.15, "spin_on_them": 0.98, "structure_Å": "Mo 0.00 0.00 0.00; Cl -0.56 -1.98 -1.12; Cl -2.07 0.77 -0.24; Cl 0.72 1.90 1.11; Cl 0.43 1.11 -2.15; Cl -0.12 -1.10 1.96; C 2.84 1.28 -1.26; H 3.15 0.77 -2.17; H 2.40 2.28 -1.34; H 3.34 1.03 -0.33; O 1.83 -0.42 -0.37; Si 2.65 -1.79 -0.83; O 4.20 -1.40 -0.54; Si 5.43 -2.23 0.19; H 6.68 -1.47 -0.06; H 5.53 -3.59 -0.38; H 5.18 -2.31 1.65; O 2.27 -3.04 0.08; Si 1.33 -4.39 0.29; H 0.20 -4.09 1.20; H 0.86 -4.89 -1.02; H 2.22 -5.41 0.91; O 2.48 -2.00 -2.41; Si 1.55 -2.48 -3.69; H 2.51 -2.71 -4.81; H 0.84 -3.74 -3.38; H 0.61 -1.41 -4.07"}], "lowest_complexes_found": [{"what": "the products' complex", "enthalpy_over_the_free_reactants_at_298_K_kJ_mol": {"ωB97M-V": -100.5, "PW6B95-D3(BJ)": -100.7, "PBE0-D3(BJ)": -91.4, "r²SCAN-D4": -87.6, "range": "13.1 kJ/mol, 14% of their mean size", "signs": "agree"}, "entropy_at_298_K_J_mol_K": -215.1, "parting": ["Mo–Cl 2.72 Å, order 0.40", "C–O 3.07 Å, order 0.00"], "forming": ["Mo–O 1.80 Å, order 1.07", "C–Cl 1.78 Å, order 0.92"], "charge_on_the_first_reactants_atoms_e": 0.07, "spin_on_them": 1.01}, {"what": "the reactants' complex", "enthalpy_over_the_free_reactants_at_298_K_kJ_mol": {"ωB97M-V": -66.0, "PW6B95-D3(BJ)": -73.4, "PBE0-D3(BJ)": -61.4, "r²SCAN-D4": -58.0, "range": "15.4 kJ/mol, 24% of their mean size", "signs": "agree"}, "entropy_at_298_K_J_mol_K": -224.0, "parting": ["Mo–Cl 2.30 Å, order 1.12", "C–O 1.45 Å, order 0.81"], "forming": ["Mo–O 2.27 Å, order 0.23", "C–Cl 3.23 Å, order 0.00"], "charge_on_the_first_reactants_atoms_e": -0.01, "spin_on_them": 0.98}]}], "rates": {"°C": [100, 200, 300, 400], "log10_rate_constant_cm3_per_molecule_and_s": {"ωB97M-V": [-38.3, -33.8, -30.8, -28.6], "PW6B95-D3(BJ)": [-36.9, -32.7, -29.9, -27.9], "PBE0-D3(BJ)": [-39.2, -34.5, -31.4, -29.1], "r²SCAN-D4": [-36.6, -32.4, -29.7, -27.7], "range": [2.6, 2.1, 1.7, 1.4]}, "ωB97M-V_log10_chance_per_collision": [-28.6, -24.2, -21.2, -19.1], "ωB97M-V_limited_at_300_°C_by": "a saddle", "ωB97M-V_tunnelling_factor_at_the_highest_saddle": [1.3, 1.2, 1.1, 1.1]}, "run_times": ["search over shapes, conformers and spins, with the learned potential OrbMol-v2, 4 runs (5 to 22 atoms): 14 to 191 s each on 4 vCPUs (AMD EPYC, Intel Xeon).", "ωB97X-D3(BJ) relaxations and vibrations, and single points in four functionals, in PySCF, 2 runs (6 to 21 atoms): 1,387 to 1,621 s each on 16 vCPUs (AMD EPYC).", "ωB97X-D3(BJ) relaxations and vibrations, and single points in four functionals, in PySCF (22 atoms): 9,273 s on 32 vCPUs (AMD EPYC).", "ωB97X-D3(BJ) relaxations and vibrations, and single points in four functionals, in PySCF (5 atoms): 38 s on 4 vCPUs (AMD EPYC).", "search for a reaction's path, with the learned potential OrbMol-v2, 2 runs (27 atoms): 1,253 to 1,647 s each on 16 vCPUs (AMD EPYC).", "ωB97X-D3(BJ) saddle search and vibrations, and single points in four functionals, in PySCF (27 atoms): 20,122 s on 32 vCPUs (AMD EPYC).", "ωB97X-D3(BJ) relaxation of a complex, its vibrations, and single points in four functionals, in PySCF, 2 runs (27 atoms): 14,774 to 15,749 s each on 32 vCPUs (AMD EPYC, Intel Xeon)."]}